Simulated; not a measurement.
{"formula": "Cs5Tc2N6", "space_group": "C2/c", "property": "band gap", "method": {"name": "HSE06, without phonons or spin–orbit coupling", "program": "dft", "known_error": "We have no test on such magnets, and in our tests on 44 magnetic insulators of 3d metals HSE06 missed the measured gap by 0.7 eV on average."}, "notes": ["Whether the gap is direct is judged in the zone of the magnetic cell, which is twice as large as the crystal's primitive cell and folds its bands.", "An atomic sphere holds only a third to three quarters of a 4d or 5d ion's spin.", "The remaining notes are on the crystal's structure and ground state.", "r²SCAN+rVV10 can choose the wrong magnetic order, or give one to a crystal that really has none."], "structure": {"cell": {"a": 11.698, "b": 7.146, "c": 16.081, "beta": 101.17}, "sites": [["Cs", "4e", 0, 0.0574, 0.25], ["Cs", "8f", 0.0652, 0.2418, 0.9922], ["Cs", "8f", 0.1561, 0.4787, 0.7075], ["Tc", "8f", 0.225, 0.3419, 0.4253], ["N", "8f", 0.0843, 0.3921, 0.3704], ["N", "8f", 0.1702, 0.0792, 0.6313], ["N", "8f", 0.246, 0.0801, 0.4572]], "relaxed_in": "r²SCAN+rVV10", "starting_structure": "a guess, made by putting other elements into another crystal's structure, and relaxing or resizing it with learned potentials"}, "values": {"band_gap_eV": 1.43, "gap_type": "indirect, but nearly direct", "least_direct_gap_eV": 1.46, "sizes_of_the_largest_moments_within_atomic_spheres_μB": {"Tc": 0.18}}, "ground_state": {"method": "r²SCAN+rVV10", "program": "dft", "energy_above_hull_meV_per_atom": 12, "band_gap_eV": 0.67, "magnetic_order": "antiferromagnetic"}, "run_times": {"this_property": ["HSE06 single point with band energies (52 atoms, 4 k-points, bands at 6 k-points, spin-polarised): 2.6 min on 32 vCPUs (Intel Xeon)."]}}